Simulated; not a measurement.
{"series": "Slip in NiAs-type AuSn", "what_changes": "the fault or slip", "about": "These values are gathered from the members' own records, and the series may have further members that aren't given here. A pair of members is compared in the methods that have both. The methods disagree on it if two put it in opposite orders, each by more than any stated margin, and it's otherwise too close to tell if one is within that margin. Signs are counted likewise. A percentage is null where the mean size is within the margin. Agreement between methods doesn't show that they're right.", "quantities": [{"quantity": "the highest energy on the straight path, in mJ/m²", "methods_and_checks": ["r²SCAN relaxed a member in the DFT code, with plane waves and PAW, and any other functional is a single point on that structure, scaled to its own volume but for HSE06 and TASK. The energy of slip hasn't been checked against measurements."], "members": [{"member": "slip by 1/3[1 1 -2 0] on (0 0 0 1)", "r2SCAN": 565.0, "PBEsol": 725.0, "RPBE": 434.0, "LDA": 782.0}, {"member": "slip by 1/3[2 -1 -1 0] on (0 1 -1 1)", "r2SCAN": 681.0, "PBEsol": 772.0, "RPBE": 521.0, "LDA": 835.0}, {"member": "slip by 1/3[2 -1 -1 0] on (0 1 -1 2)", "r2SCAN": 559.0, "PBEsol": 667.0, "RPBE": 425.0, "LDA": 722.0}, {"member": "slip by [0 0 0 1] on (1 1 -2 0)", "r2SCAN": 527.0, "PBEsol": 516.0, "RPBE": 379.0, "LDA": 570.0}], "agreement": {"margin": 5.0, "all methods": {"on_each_member's_sign": {"agree": 4, "disagree": 0}, "on_each_pair's_order": {"agree": 6, "disagree": 0}}, "PBEsol against r2SCAN": {"on_each_member's_sign": {"agree": 4, "disagree": 0}, "on_each_pair's_order": {"agree": 6, "disagree": 0}, "mean_difference": 87.0, "mean_absolute_difference_as_percent_of_the_mean_size": 15.9, "mean_absolute_difference_in_changes_between_members_as_percent_of_their_mean_size": 113.2}, "RPBE against r2SCAN": {"on_each_member's_sign": {"agree": 4, "disagree": 0}, "on_each_pair's_order": {"agree": 6, "disagree": 0}, "mean_difference": -143.0, "mean_absolute_difference_as_percent_of_the_mean_size": 24.6, "mean_absolute_difference_in_changes_between_members_as_percent_of_their_mean_size": 21.6}, "LDA against r2SCAN": {"on_each_member's_sign": {"agree": 4, "disagree": 0}, "on_each_pair's_order": {"agree": 6, "disagree": 0}, "mean_difference": 144.0, "mean_absolute_difference_as_percent_of_the_mean_size": 24.7, "mean_absolute_difference_in_changes_between_members_as_percent_of_their_mean_size": 113.5}}}, {"quantity": "the highest energy on the path that relaxes sideways, in mJ/m²", "methods_and_checks": ["r²SCAN relaxed a member in the DFT code, with plane waves and PAW, and any other functional is a single point on that structure, scaled to its own volume but for HSE06 and TASK. The energy of slip hasn't been checked against measurements."], "members": [{"member": "slip by 1/3[2 -1 -1 0] on (0 1 -1 1)", "r2SCAN": 349.0, "PBEsol": 367.0, "RPBE": 265.0, "LDA": 400.0}, {"member": "slip by [0 0 0 1] on (1 1 -2 0)", "r2SCAN": 494.0, "PBEsol": 486.0, "RPBE": 356.0, "LDA": 536.0}], "agreement": {"margin": 5.0, "all methods": {"on_each_member's_sign": {"agree": 2, "disagree": 0}, "on_each_pair's_order": {"agree": 1, "disagree": 0}}, "PBEsol against r2SCAN": {"on_each_member's_sign": {"agree": 2, "disagree": 0}, "on_each_pair's_order": {"agree": 1, "disagree": 0}, "mean_difference": 5.0, "mean_absolute_difference_as_percent_of_the_mean_size": 3.1, "mean_absolute_difference_in_changes_between_members_as_percent_of_their_mean_size": 17.9}, "RPBE against r2SCAN": {"on_each_member's_sign": {"agree": 2, "disagree": 0}, "on_each_pair's_order": {"agree": 1, "disagree": 0}, "mean_difference": -111.0, "mean_absolute_difference_as_percent_of_the_mean_size": 26.3, "mean_absolute_difference_in_changes_between_members_as_percent_of_their_mean_size": 37.2}, "LDA against r2SCAN": {"on_each_member's_sign": {"agree": 2, "disagree": 0}, "on_each_pair's_order": {"agree": 1, "disagree": 0}, "mean_difference": 46.5, "mean_absolute_difference_as_percent_of_the_mean_size": 11.0, "mean_absolute_difference_in_changes_between_members_as_percent_of_their_mean_size": 6.2}}}]}